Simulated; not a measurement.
{"formula": "Fr2CrSe2", "space_group": "Ibam", "property": "orbital make-up of the electronic states", "method": {"name": "r²SCAN+rVV10, with Löwdin's projections of the states", "program": "our DFT code", "known_error": "In our tests on 61 crystals, our DFT code and VASP agreed within 0.05 eV on a centre and 1 point on a share nine times in ten, but another choice of orbitals often changes a share by 10 to 60% of itself, and typically moves a centre by 0.1 eV, or by 0.3 for an early metal's d and 0.7 for a metal's p."}, "notes": ["Our DFT code projects the states on free atoms' orbitals, made orthogonal by Löwdin's method, and our own script averages over energy, so counts and shares are approximate.", "A shell's centre is the mean energy of the middle 80% of its filled states, over all its element's atoms, and its marks are the means around their 10% and 90% points. Its count includes its share of the bonds, so a formally empty shell has one too.", "Energies are from the valence-band top, and states are counted down to −17 eV. A shell may have gaps between its marks, so its centre is a mean and needn't be a level. Weight in a distant band can pull a mark far out, and the centre too.", "The shares of the highest filled and the lowest empty state are means over any states that are degenerate with them. Those within 0.3 eV can differ, since a flatter band nearby can outweigh that state.", "The rest of the states lies in shells that aren't named, such as most elements' outer s, or in no orbital, as between the atoms. Most metals' empty p shells aren't projected on, so their neighbours' counts and shares take in part of that weight.", "These states are calculated without spin–orbit coupling, which would split Se 4p.", "The remaining notes are on the crystal's structure and ground state.", "Nearly all the compounds of Fr from which the hull is built are copies of like elements' compounds, so a missing competing phase is likelier than usual.", "Without a U, the gap in r²SCAN+rVV10 of a compound with moments on an open d shell can be several times too narrow.", "r²SCAN+rVV10 can choose the wrong magnetic order, or give one to a crystal that really has none."], "values": {"filled_shells": {"Cr 3d": {"electrons_per_atom": 4.8, "centre_eV": -1.45, "lower_mark_eV": -3.4, "upper_mark_eV": -0.1}, "Se 4p": {"electrons_per_atom": 5.1, "centre_eV": -2.48, "lower_mark_eV": -3.7, "upper_mark_eV": -1.0}}, "shares_within_0.3_eV_of_the_valence_band_top_percent": {"Cr 3d": 59, "Se 4p": 35, "the rest": 6}, "shares_within_0.3_eV_of_the_conduction_band_bottom_percent": {"Cr 3d": 59, "Se 4p": 27, "the rest": 14}, "shares_of_the_highest_filled_state_percent": {"Cr 3d": 53, "Se 4p": 41, "the rest": 6}, "shares_of_the_lowest_empty_state_percent": {"Cr 3d": 62, "Se 4p": 23, "the rest": 15}}, "structure": {"cell": {"a": 7.405, "b": 14.822, "c": 6.746}, "sites": [["Fr", "8j", 0.1567, 0.3532, 0], ["Cr", "4a", 0, 0, 0.25], ["Se", "8j", 0.1484, 0.1039, 0]], "relaxed_in": "r²SCAN+rVV10", "starting_structure": "a guess, made by putting other elements into another crystal's structure, with its cell estimated from like compounds, by learned potentials and a fit to DFT's volumes"}, "ground_state": {"method": "r²SCAN+rVV10", "program": "our DFT code", "energy_above_hull_meV_per_atom": 9, "magnetic_order": "antiferromagnetic"}, "run_times": {"this_property": ["Our DFT code, r²SCAN+rVV10 single point with density of states (10 atoms, 5×5×5 k-mesh, 9×9×9 k-mesh for the density of states, spin-polarised): 4.5 min on 16 vCPUs (Intel Xeon)."]}}